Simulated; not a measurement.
{"material": "amorphous Ge₄₀Si₁₉Te₃₂.₈S₈.₂", "family": "chalcogenide glasses", "design": {"Ge": 40, "As": 0, "Sb": 0, "Si": 19, "Ga": 0, "chalcogens": {"Te": 80, "S": 20}}, "nominal_atomic_percent": {"Ge": 40, "Si": 19, "Te": 32.8, "S": 8.2}, "method": "One small cell of this glass, which a learned potential quenched from the melt. r²SCAN-D3 in the DFT code relaxed the atoms without spin, in a cell whose volume the potential had set, and HSE06 was run on the result. A gap lies between a cell's highest filled and lowest empty levels at Γ. The gap without tail states leaves about four orbitals per hundred atoms out of each band. The formation energy is from the elements' crystals, with no correction. The quench is many orders of magnitude faster than any real melt's, and the glass has no hydrogen or pores, so a deposited film may be denser or lighter. This composition may crystallise or unmix when it is really melted. In tests r²SCAN-D3 lowered the potential's resting cells by 20 to 75 meV/atom, so the potential's structures are approximate.", "check_against_measurements": "None of these values has been checked against measurements.", "atoms_in_the_cell": {"Ge": 32, "S": 7, "Si": 15, "Te": 26}, "shows_crystalline_order": false, "formation_energy_ev_per_atom": 0.032, "r2scan_gap_ev": 0.682, "r2scan_gap_without_tail_states_ev": 1.144, "hse06_gap_ev": 0.967, "hse06_gap_without_tail_states_ev": 1.468, "relaxation": {"converged": true, "steps": 15, "energy_change_ev": -2.558, "largest_force_left_ev_per_angstrom": 0.06}, "structure_from_the_learned_potential": {"cubic_cell_side_angstrom": 13.239, "positions_angstrom": {"Ge": [[6.968, 3.511, 4.196], [6.567, 6.059, 10.154], [2.987, 7.145, 3.909], [9.872, 9.199, 10.907], [12.009, 12.824, 0.793], [1.33, 12.494, 10.777], [6.898, 2.441, 7.805], [10.459, 2.513, 3.889], [10.496, 11.697, 2.624], [11.329, 9.317, 2.99], [5.818, 11.99, 9.438], [10.193, 0.014, 4.556], [6.552, 7.85, 2.512], [10.176, 7.882, 1.257], [5.991, 8.428, 10.383], [11.757, 1.667, 9.76], [11.493, 5.048, 10.799], [10.037, 8.878, 8.367], [7.732, 12.995, 5.086], [0.895, 6.876, 2.614], [4.287, 9.727, 6.354], [3.731, 12.834, 4.09], [0.63, 10.976, 5.031], [3.932, 0.282, 6.491], [6.348, 0.08, 7.255], [3.934, 4.914, 3.533], [7.549, 11.861, 11.316], [3.399, 11.234, 10.003], [7.988, 8.982, 0.86], [12.695, 2.954, 7.726], [4.165, 7.121, 13.023], [2.308, 3.342, 2.388]], "S": [[8.275, 5.621, 8.679], [12.363, 9.475, 8.285], [5.098, 12.441, 0.85], [9.547, 11.172, 8.028], [3.601, 9.111, 0.886], [1.469, 3.08, 11.501], [4.063, 2.324, 1.249]], "Si": [[7.623, 9.495, 11.784], [11.62, 11.441, 8.193], [4.896, 0.74, 2.384], [7.189, 12.568, 0.378], [8.238, 11.13, 1.912], [7.111, 10.946, 3.995], [12.166, 5.89, 3.661], [6.993, 1.283, 3.301], [4.771, 2.814, 9.008], [12.26, 12.605, 10.096], [4.376, 8.792, 2.81], [2.183, 1.441, 10.326], [4.77, 10.662, 4.153], [12.557, 2.969, 11.598], [9.211, 4.464, 10.22]], "Te": [[7.874, 8.609, 4.672], [9.069, 1.963, 9.771], [1.244, 13.071, 3.45], [7.757, 4.971, 12.208], [6.232, 5.234, 2.159], [2.467, 11.393, 7.396], [10.136, 5.466, 2.215], [2.335, 2.231, 7.888], [11.753, 7.812, 5.21], [3.348, 8.617, 10.564], [0.431, 9.331, 1.873], [8.18, 1.573, 1.048], [4.658, 1.355, 11.065], [4.818, 3.646, 5.643], [1.88, 5.505, 0.603], [11.485, 7.483, 12.144], [10.599, 11.781, 11.847], [6.409, 9.622, 8.044], [4.189, 5.17, 9.617], [12.726, 5.489, 8.571], [11.861, 2.265, 0.657], [12.301, 12.922, 6.258], [12.806, 3.642, 4.69], [1.343, 12.437, 0.11], [9.03, 3.789, 5.78], [2.862, 7.539, 6.442]]}}, "structure_relaxed_by_dft": {"cubic_cell_side_angstrom": 13.239, "positions_angstrom": {"Ge": [[7.474, 3.743, 4.388], [6.193, 6.078, 10.17], [3.053, 7.123, 4.05], [9.547, 8.847, 10.494], [11.602, 0.043, 0.298], [0.833, 12.306, 10.568], [6.97, 2.618, 8.073], [10.692, 2.64, 3.909], [10.727, 11.779, 2.34], [11.673, 9.465, 2.516], [6.04, 12.002, 9.352], [10.473, 0.039, 4.349], [6.629, 7.878, 2.798], [10.176, 7.899, 1.22], [5.699, 8.458, 10.389], [11.141, 1.745, 9.76], [11.226, 5.02, 10.81], [10.281, 8.492, 7.924], [8.018, 13.022, 5.116], [1.033, 6.959, 2.584], [4.408, 9.783, 6.396], [3.848, 12.936, 4.08], [0.841, 11.081, 5.215], [4.279, 0.446, 6.427], [6.65, 0.226, 7.328], [3.921, 4.846, 3.72], [7.672, 11.728, 11.396], [3.263, 11.309, 10.314], [7.924, 8.895, 0.936], [12.034, 3.118, 7.576], [4.371, 6.606, 0.09], [2.451, 3.176, 2.452]], "S": [[8.008, 5.675, 8.821], [12.425, 9.484, 8.399], [5.267, 12.444, 0.985], [9.468, 10.795, 7.478], [3.998, 8.821, 0.81], [1.049, 3.104, 10.94], [4.382, 2.445, 1.284]], "Si": [[7.48, 9.329, 11.812], [11.4, 11.299, 8.063], [5.161, 0.846, 2.417], [7.361, 12.559, 0.463], [8.389, 11.065, 1.928], [7.288, 10.984, 4.024], [12.26, 6.09, 3.611], [7.222, 1.414, 3.427], [4.66, 2.685, 9.104], [11.725, 12.616, 9.935], [4.406, 8.764, 2.905], [1.797, 1.255, 10.161], [4.9, 10.731, 4.154], [12.215, 2.921, 11.588], [8.887, 4.593, 10.46]], "Te": [[8.056, 8.657, 4.81], [8.542, 2.018, 10.434], [1.365, 13.102, 3.532], [7.401, 5.286, 12.336], [6.086, 5.358, 2.258], [2.82, 11.589, 7.469], [10.083, 5.583, 2.397], [2.491, 2.127, 7.681], [11.917, 8.263, 4.905], [3.118, 8.567, 10.383], [0.815, 9.304, 1.476], [8.405, 1.525, 1.132], [4.171, 1.146, 11.07], [5.115, 3.595, 5.742], [1.997, 5.338, 0.722], [11.322, 7.483, 11.996], [10.399, 11.233, 11.638], [6.507, 9.54, 8.08], [3.878, 5.046, 9.74], [12.294, 5.652, 8.548], [12.051, 2.712, 0.838], [12.328, 12.891, 6.308], [13.061, 3.928, 4.648], [0.981, 12.571, 13.159], [9.583, 2.92, 6.402], [3.025, 7.618, 6.593]]}}, "run_times": ["a learned potential's quench at 0.5 K/ps in LAMMPS, 4 melts to a run, 4 runs (399 to 400 atoms): 5,555 to 6,778 s each on 4 vCPUs (AMD EPYC).", "a learned potential's quench of 6 small cells in LAMMPS (80 atoms): 251 s on 4 vCPUs (Intel Xeon).", "r²SCAN-D3 relaxation, 6 runs (78 to 80 atoms): 108 to 264 s each on 16 vCPUs (AMD EPYC, Intel Xeon).", "r²SCAN-D3 single point, 6 runs (78 to 80 atoms): 8 to 12 s each on 16 vCPUs (AMD EPYC).", "HSE06 single point, 6 runs (78 to 80 atoms): 30 to 83 s each on 16 vCPUs (AMD EPYC, Intel Xeon)."]}